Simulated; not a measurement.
{"formula": "Sr2IrIn3", "space_group": "P6_3/mmc", "property": "plasma frequency and Fermi velocity", "method": {"name": "r²SCAN", "program": "The DFT code and BoltzTraP2 26.3.1", "known_error": "In our tests on 28 metals, its plasma frequencies missed the measured ones by 13% in the median and were mostly too high, most of all in the magnets Fe and FeSn, at 1.7 and 2.6 times the measured."}, "notes": ["BoltzTraP2 interpolated the bands from 162 irreducible k-points. The sums over the Fermi surface are at 300 K, without spin–orbit coupling. The plasma frequency is Drude's, unscreened. All electrons are taken to have one mean free path λ, which isn't calculated. Correlations that make electrons heavier are left out."], "values": {"plasma_frequency_eV": 3.43, "rms_fermi_velocity_1e5_m_per_s": 4.97, "resistivity_times_mean_free_path_1e-16_ohm_m2": 21.5, "lowest_plasma_frequency_eV": 2.83, "highest_plasma_frequency_eV": 3.69, "resistivity_times_mean_free_path_along_best_axis_1e-16_ohm_m2": 18.4, "resistivity_times_mean_free_path_along_worst_axis_1e-16_ohm_m2": 32.3}, "structure": {"cell": {"a": 6.096, "c": 9.36}, "sites": [["Sr", "4f", "1/3", "2/3", 0.0527], ["Ir", "2a", 0, 0, 0], ["In", "6h", 0.8396, 0.6792, 0.25]], "relaxed_in": "r²SCAN", "starting_structure": "a guess, made by putting other elements into a known structure and scaling its cell"}, "ground_state": {"method": "r²SCAN", "program": "dft", "energy_above_hull_meV_per_atom": 58, "magnetic_order": "none"}, "notes_on_the_results": {"notes": ["The plasma frequency is 3.69 eV in the ab plane and 2.83 along c, with a root mean square of 3.43. On their own k-mesh, these sums have 0.46 states per eV and atom at the Fermi level.", "The resistivity times λ is 18.4 × 10⁻¹⁶ Ω m² in the ab plane and 32.3 along c, with a harmonic mean of 21.5."]}, "run_times": {"this_property": ["r²SCAN single point with band energies (12 atoms, 245 k-points, bands at 30 k-points): 20 s on 4 vCPUs (AMD EPYC).", "r²SCAN single point with band energies, 4 runs (12 atoms, 245 k-points): from 11 s (bands at 162 k-points) to 22 s (bands at 320 k-points) on 16 vCPUs (AMD EPYC), summing to 67 s.", "BoltzTraP2, band interpolation and Boltzmann transport, 3 runs (12 atoms, 6 bands): from 3 s (30 irreducible k-points) to 3 s (162 irreducible k-points) on 4 vCPUs (AMD EPYC), summing to 9 s.", "Together these used 20 vCPU-minutes."]}}